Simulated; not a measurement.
{"property": "binding of a point defect to a dislocation", "host": "Pt", "host_structure": "fcc", "dislocation": "1/2⟨110⟩ edge dislocation", "burgers_vector": "1/2⟨110⟩, 2.77 Å long", "line": "⟨112⟩", "glide_plane": "{111}", "defect": "Zn in place of Pt", "series": ["Substitutes for Pt, and its vacancy, at the 1/2⟨110⟩ edge dislocation in Pt, by defect", "Zn in place of Pt at the dislocations of Pt, by dislocation", "Substitutional Zn at the 1/2⟨110⟩ edge dislocation in fcc elements, by host"], "definition": "The defect's energy in the perfect crystal less that at its best place found at the core, each over the same cell without it, so that a positive value means attraction. The defect is defined by the atoms added and removed, and may take any shape.", "cell": "A periodic cell of 744 atoms, 9.6 Å long along the line, has two straight dislocations of opposite sign. Each lies 25 Å from the nearest other, and the cell was strained to cancel its mean normal stresses across the line, which leaves shear stresses of up to 0.5 GPa. Like dislocations repeat every 43 Å on a glide plane, which makes a split or spread core narrower than a lone one. One dislocation takes the defect.", "method": "Plane-wave PAW DFT in our DFT code, at 0 K, with no vibrations or spin–orbit coupling. Every run has a cutoff of 330 eV (the middle of its fade, and below the program's default for many elements), with our DFT code's larger frozen core for Pt, and Gaussian smearing of 0.25 eV. PBEsol relaxed the structures, at its own lattice. The values in r²SCAN and RPBE are single points on those, scaled to each one's own volume. Each supercell's energy follows our DFT code's search for lower electronic states, magnetic ones included. The reference is a perfect supercell of 288 atoms with the same length along the line. Forces are under 0.02 eV/Å, with the atoms over 11 Å across the line from the defect held, on a 1×1×2 k-mesh that is shifted by a quarter step. Half-shifted meshes of 2×2×7 and 3×3×7 in the two cells, run from the same moments with no new search, change PBEsol's binding by +0.00 eV, which is added to each method's value. They also decide between places within 0.08 eV.", "search": "At the core the learned potential PET-MAD made 47 relaxations, from unlike sites and from random leaps. DFT relaxed 6 structures: the lowest of those and some sites picked for their strain or bonding. The perfect crystal was searched likewise, with 1 in DFT.", "known_errors": "This kind of calculation narrowly missed its check against measurements. r²SCAN gave 9 of 13 bindings within a factor of 1.5 (median error 18%), while H in Al, N in Fe, O in Ta and Ag in Al were 36 to 70% too weak. Differences between like cases had 13 of 16 signs right, but a median error of 53%, where 50% was allowed. That covers only the hosts Al, Fe, Ni, Cu, Ag, Ta and W. In a test with embedded-atom potentials, this cell bound a vacancy 16% more strongly in Al and 26% more strongly in Cu than a cell over twice as wide. In 5 DFT repeats, a line at least half as long again changed the binding by 0.015 eV (3%) on average. In 11 random cases, a search twice as wide and from another seed changed none by over 0.03 eV (3%). On nine bindings in Al, Cu, Mo and W, eight of them in smaller cells, r²SCAN in VASP differed by 0.012 eV (2%) on average, and by at most 0.035 eV (9%). On 27 in Al, Nb and Ta it differed by 0.029 eV (4%) on average, and most for Fe, whose moments differed too: by 0.12 eV (14%) in Ta, and by 0.23 eV in Nb, where our DFT code found no binding. In 58 tests of r²SCAN, PBEsol and RPBE on small cells, these settings gave forces within 0.5% of those at 600 eV with the default cores.", "binding_energy_eV": {"PBEsol": 0.04, "r²SCAN": 0.02, "RPBE": 0.06}, "agreement": "At least one is within 0.03 eV of zero, so the sign is unsure. They span 0.04 eV, or 100% of their mean size.", "by_place": {"about": "PBEsol's binding at each unlike place that it relaxed, on the relaxations' mesh, plus the finer meshes' change of the best place's binding. So the other rows can be 0.1 eV off.", "columns": ["x from the core's middle (Å)", "y", "the clean site's volume (% over the crystal's)", "nearest atoms", "binding (eV)"], "rows": [[-0.5, 1.3, 8.3, "12 Pt at 2.57–3.16 Å", 0.04], [-0.5, -3.3, -0.8, "12 Pt at 2.65–2.85 Å", 0.0], [7.8, -12.2, -0.1, "12 Pt at 2.73–2.76 Å", -0.01, "between the dislocations"], [-4.5, -3.2, -1.2, "12 Pt at 2.65–2.79 Å", -0.03], [-3.1, -1.0, -1.6, "11 Pt at 2.55–2.83 Å", -0.07], [3.5, -1.0, -1.5, "11 Pt at 2.56–2.81 Å", -0.09]]}, "structures_in_PBEsol": {"about": "Of the main states. Atoms are given in Å from the guest, with z along the line, and at the core y normal to {111}. The crystal's nearest neighbours are 2.77 Å apart. A Löwdin charge depends on its basis, and suits only a comparison of the two places.", "clean_core": {"atoms_unlike_the_crystal's_by_common_neighbour_analysis_in_4.80_ang_of_line": {"hcp": 6, "other": 8}}, "at_the_core": {"ang_from_the_core's_middle": 1.4, "side": "away from the extra half-plane (stretched)", "clean_site's_Voronoi_volume_percent_over_the_crystal's": 8.3, "nearest_atoms": "12 Pt at 2.57–3.16 Å", "ang_off_its_site": 0.03, "host_atoms_that_moved_over_0.3_bonds": 0, "Lowdin_charge_e": 1.0, "moment_added_to_the_cell_muB": 0.0, "atoms": ["Zn 0.00 0.00 0.00", "Pt 0.04 -2.15 -1.40", "Pt 1.48 2.09 0.60", "Pt -1.48 2.11 0.58", "Pt 0.00 2.07 -1.79", "Pt -1.26 -2.25 1.02", "Pt 1.35 -2.25 1.01", "Pt -1.57 0.02 2.34", "Pt 1.54 0.01 2.39", "Pt 1.60 0.00 -2.47", "Pt -1.62 0.01 -2.51", "Pt 3.12 0.02 -0.14", "Pt -3.15 0.06 -0.19", "Pt -2.56 -2.28 -1.32", "Pt 0.00 2.13 3.03", "Pt 2.65 -2.31 -1.34", "Pt 0.05 -2.28 3.39", "Pt 3.03 2.17 -1.83"]}, "in_the_perfect_crystal": {"nearest_atoms": "12 Pt at 2.74 Å", "ang_off_its_site": 0.0, "host_atoms_that_moved_over_0.3_bonds": 0, "Lowdin_charge_e": 1.01, "moment_added_to_the_cell_muB": 0.0, "atoms": ["Zn 0.00 0.00 0.00", "Pt 2.74 0.00 0.00", "Pt -2.74 0.00 0.00", "Pt 0.00 -2.24 1.58", "Pt 0.00 2.24 -1.58", "Pt 1.37 2.24 0.79", "Pt -1.37 -2.24 -0.79", "Pt 1.37 -2.24 -0.79", "Pt -1.37 2.24 0.79", "Pt -1.37 0.00 2.38", "Pt 1.37 0.00 -2.38", "Pt 1.37 0.00 2.38", "Pt -1.37 0.00 -2.38", "Pt 2.77 2.26 -1.60", "Pt -2.77 2.26 -1.60", "Pt -2.77 -2.26 1.60", "Pt 2.77 -2.26 1.60", "Pt 0.00 2.26 3.21", "Pt 0.00 -2.26 -3.21"]}}, "run_times": ["PBEsol relaxation of the host alone in the dipole's cell, with a search for lower electronic states, in our DFT code (744 atoms): 290 s on one H100.", "a search of a defect's sites and shapes, with the learned potential PET-MAD, 2 runs (288 to 744 atoms): 184 to 304 s each on 16 vCPUs (AMD EPYC).", "PBEsol relaxation of the defect in the dipole's cell, with a search for lower electronic states, in our DFT code, 6 runs (744 atoms): 226 to 239 s each on one H100.", "PBEsol single point of the host alone in the dipole's cell, on a finer mesh, in our DFT code (744 atoms): 273 s on one H100.", "PBEsol single point of the defect in the dipole's cell, on a finer mesh, in our DFT code, 3 runs (744 atoms): 163 to 187 s each on one H100.", "r²SCAN single point of the defect in the dipole's cell, with a search for lower electronic states, in our DFT code (744 atoms): 395 s on one H100.", "r²SCAN single point of the host alone in the dipole's cell, with a search for lower electronic states, in our DFT code (744 atoms): 395 s on one H100.", "RPBE single point of the defect in the dipole's cell, with a search for lower electronic states, in our DFT code (744 atoms): 206 s on one H100.", "RPBE single point of the host alone in the dipole's cell, with a search for lower electronic states, in our DFT code (744 atoms): 213 s on one H100.", "PBEsol relaxation of the host alone in the perfect supercell, with a search for lower electronic states, in our DFT code (288 atoms): 32 s on one H100.", "PBEsol relaxation of the defect in the perfect supercell, with a search for lower electronic states, in our DFT code (288 atoms): 35 s on one H100.", "PBEsol single point of the host alone in the perfect supercell, on a finer mesh, in our DFT code (288 atoms): 36 s on one H100.", "PBEsol single point of the defect in the perfect supercell, on a finer mesh, in our DFT code (288 atoms): 38 s on one H100.", "r²SCAN single point of the defect in the perfect supercell, with a search for lower electronic states, in our DFT code (288 atoms): 54 s on one H100.", "r²SCAN single point of the host alone in the perfect supercell, with a search for lower electronic states, in our DFT code (288 atoms): 52 s on one H100.", "RPBE single point of the defect in the perfect supercell, with a search for lower electronic states, in our DFT code (288 atoms): 29 s on one H100.", "RPBE single point of the host alone in the perfect supercell, with a search for lower electronic states, in our DFT code (288 atoms): 32 s on one H100."]}